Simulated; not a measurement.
{"formula": "K4HfSb2F14", "space_group": "P-1", "property": "Bader charges", "method": {"name": "r²SCAN, with Bader's analysis of the density", "program": "our DFT code", "known_error": "In our tests on over 100 crystals, our DFT code's and VASP's mean charges of an element differed by 0.01 e in the median, and by about 0.3 e at most, in perchlorates, where our DFT code's match a calculation with all the electrons."}, "notes": ["A Bader charge is not an oxidation state: in a salt it's usually smaller, and in an alloy it also counts how the atoms share the space.", "Our own script averages the atoms' charges, and gives any maximum of the density on a bond between two like atoms of a non-metal or metalloid to those atoms.", "The values leave out spin–orbit coupling.", "The remaining notes are on the crystal's structure and ground state.", "The gap of a halide in r²SCAN is typically 25 to 35% too narrow, by our tests."], "structure": {"cell": {"a": 6.73, "b": 7.464, "c": 7.608, "alpha": 92.51, "beta": 91.84, "gamma": 115.88}, "sites": [["K", "2i", 0.15, 0.2684, 0.583], ["K", "2i", 0.2857, 0.5538, 0.1435], ["Hf", "1a", 0, 0, 0], ["Sb", "2i", 0.3964, 0.813, 0.6885], ["F", "2i", 0.0636, 0.7685, 0.054], ["F", "2i", 0.0796, 0.6235, 0.6714], ["F", "2i", 0.1517, 0.1404, 0.2313], ["F", "2i", 0.2769, 0.9368, 0.4948], ["F", "2i", 0.283, 0.1303, 0.8775], ["F", "2i", 0.4019, 0.5722, 0.813], ["F", "2i", 0.4295, 0.6619, 0.4841]], "relaxed_in": "r²SCAN", "starting_structure": "a guess, made by putting other elements into another crystal's structure, and relaxing or resizing it with learned potentials"}, "values": {"mean_charges_e": {"K": 0.91, "Hf": 2.89, "Sb": 2.22, "F": -0.78}, "mean_basin_volumes_Å3": {"K": 19.0, "Hf": 9.7, "Sb": 19.8, "F": 15.5}}, "ground_state": {"method": "r²SCAN", "program": "our DFT code", "energy_above_hull_meV_per_atom": 0, "magnetic_order": "none"}, "run_times": {"this_property": ["Our DFT code, r²SCAN single point with Bader charges (21 atoms, 120 k-points): 30 s on 16 vCPUs (Intel Xeon)."]}}